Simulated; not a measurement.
{"formula": "La3Pt2Ga3", "space_group": "P-62m", "property": "Bader charges", "method": {"name": "r²SCAN, with Bader's analysis of the density", "program": "our DFT code", "known_error": "In our tests on over 100 crystals, our DFT code's and VASP's mean charges of an element differed by 0.01 e in the median, and by about 0.3 e at most, in perchlorates, where our DFT code's match a calculation with all the electrons."}, "notes": ["A Bader charge is not an oxidation state: in a salt it's usually smaller, and in an alloy it also counts how the atoms share the space.", "Our own script averages the atoms' charges, and gives any maximum of the density on a bond between two like atoms of a non-metal or metalloid to those atoms.", "Electrons between the atoms, as in an electride, count as an atom's unless the density has a maximum there.", "The values leave out spin–orbit coupling."], "caution": "The crystal's structure or ground state is in some doubt; see the notes after the results.", "structure": {"cell": {"a": 7.471, "c": 3.986}, "sites": [["La", "3f", 0.4029, 0, 0], ["Pt", "2d", "1/3", "2/3", 0.5], ["Ga", "3g", 0.7765, 0, 0.5]], "relaxed_in": "r²SCAN", "starting_structure": "a guess, made by putting other elements into a known structure and scaling its cell"}, "values": {"mean_charges_e": {"La": 1.46, "Pt": -1.46, "Ga": -0.49}, "mean_basin_volumes_Å3": {"La": 21.8, "Pt": 26.6, "Ga": 24.7}}, "ground_state": {"method": "r²SCAN", "program": "our DFT code", "energy_above_hull_meV_per_atom": 160, "magnetic_order": "none"}, "notes_on_the_results": {"notes": ["The remaining notes are on the crystal's structure and ground state.", "Started from a learned potential's guess instead, DFT relaxes the crystal into another form, with space group P-62m and 25.42 Å³ per atom, which is 17 meV per atom lower, and which the energy above the hull doesn't count."]}, "run_times": {"this_property": ["Our DFT code, r²SCAN single point with Bader charges (8 atoms, 637 k-points): 33 s on 4 vCPUs (AMD EPYC)."]}}